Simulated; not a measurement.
{"property": "how strain changes a point defect's energies", "host": "rutile GeO2", "formula": "GeO2", "defect": "Cd on a site of Ge", "symbol": "Cd_Ge", "method": "Plane-wave PAW DFT, in a supercell of 144 sites with one k-point away from Γ, Gaussian smearing of 0.01 eV and no symmetry, at 0 K and without vibrations, dispersion or spin–orbit coupling. Each charge starts from its own lowest site, structure and spin, which a search of many sites, rebonded shapes and random moves had found in r²SCAN and HSE06, without strain. HSE06 relaxed the atoms to 0.005 eV/Å without strain, and to 0.01 at each strain of the series. DD-r²SCAN and r²SCAN each moved the atoms again, without strain. Each method has its own lattice and elastic constants, and its cutoff's middle is 510 eV in HSE06, 570 eV in DD-r²SCAN and 570 eV in r²SCAN. DD-r²SCAN is a dielectric-dependent global hybrid on r²SCAN, whose 24.9% of exact exchange is the inverse of r²SCAN's optical permittivity. G₀W₀ gives only the slope of the host's gap, on r²SCAN's orbitals and lattice and among 4×4×4 k-points, and warned that its gap or screening isn't converged. Each relaxed cell was searched for lower electronic states, with an open shell's net spin held. A strained one starts from the unstrained structure and magnetic order, so another form may come lower under strain. Dipoles come from the stress less the perfect supercell's, averaged over the defect's own symmetry. Charged formation energies have Kumagai and Oba's correction, with r²SCAN's static permittivity and its slope in the strain. Their dipoles take the band edge's own slope, in place of the program's estimated offset.", "known_error": "Against measurements, and as a share of their mean size, HSE06 missed the volumes of 12 dopants in Si, Ge, GaAs and diamond by 20% on average, the pressure shifts of 16 levels in Si, Ge, GaAs and InP by 19%, and the traceless dipoles of 6 defects in Si and diamond by 26%, with every clear sign right. Most of those levels' shifts are largely the band's own. No other host was checked, and so no oxide or nitride.", "definitions": "Strain and stress are positive in tension. The conventional cell's a lies along x and its b in the plane of x and y, and tensors are listed as xx, yy, zz, yz, xz and xy. The elastic dipole is minus the formation energy's slope in the strain, with the atoms' chemical potentials fixed. The relaxation volume is that energy's slope in the pressure, where 1 Å³ is 6.24 meV/GPa. It's the crystal's change of volume at a fixed number of sites. An atom's listed neighbours are only its nearest, and may leave out bonds that are over about a tenth longer. A charged defect's values depend on where its electrons go, and have the Fermi level tied to the valence band's top unless they name the conduction band. Where a strain splits either edge, dipoles and slopes take its mean, while the series takes the highest valence state and the lowest conduction one. Under biaxial strain the crystal is a film on the named plane with a free face, and under uniaxial stress a bar along the named direction with free sides, both by linear elasticity. The values hold only for the printed form and its copies under the host's symmetry. Any form on an unlike site or along an unlike bond wasn't strained, though it can lie close in energy and have slopes of the other sign.", "notes": ["All the methods share a supercell and k-point that needn't have the host's symmetry. Where an unpaired electron has nearly equal orbitals to choose from, that can pick one or turn the dipole."], "host_crystal": {"space_group": "P4_2/mnm", "a_b_c_Å": {"HSE06": [4.408, 4.408, 2.861], "DD-r²SCAN": [4.369, 4.369, 2.844], "r²SCAN": [4.412, 4.412, 2.87]}, "volume_per_atom_Å3": {"HSE06": 9.27, "DD-r²SCAN": 9.05, "r²SCAN": 9.31}, "bulk_modulus_GPa": {"HSE06": 244, "DD-r²SCAN": 274, "r²SCAN": 241}, "elastic_constants_in_HSE06_GPa": {"C11": 330, "C12": 179, "C13": 183, "C33": 603, "C44": 158, "C66": 261}, "band_gap_eV": {"HSE06": 3.85, "DD-r²SCAN": 5.43, "r²SCAN": 2.5}, "gap_under_pressure_meV_per_GPa": {"HSE06": 52.8, "DD-r²SCAN": 52.1, "r²SCAN": 51.4, "G₀W₀": 64.3}, "dipole_to_add_per_unit_charge_for_the_conduction_band_in_HSE06_eV": [11.6, 11.6, 20.1, 0.0, 0.0, 0.0]}, "states": [{"charge": 0, "net_spin_μB": 2, "structure_in_HSE06": {"point_group_within_0.04_Å": "mmm", "in_words": "One Cd has 6 O at 2.03 to 2.06 Å, and lies on a site of Ge, which in the perfect crystal has 6 neighbours at a mean 1.88 Å. The largest moments, in μB, are 0.35 on Cd, 0.24 on O, 0.24 on O and 0.24 on O.", "nearest_atoms_Å": ["Cd 0.00 0.00 0.00", "O -1.44 1.44 0.00", "O 1.44 -1.44 0.00", "O -0.91 -0.91 1.61", "O -0.91 -0.91 -1.61", "O 0.91 0.91 -1.61", "O 0.91 0.91 1.61"]}, "Bader_charges_and_volumes_in_HSE06": "Cd +1.62 e and 10.7 Å³; the perfect host's Ge +2.64 e and 5.9 Å³; the perfect host's O -1.32 e and 11.0 Å³", "elastic_dipole_eV": {"HSE06": [14.0, 14.0, 22.5, 0.0, 0.0, -2.0], "DD-r²SCAN": [15.1, 15.1, 23.4, 0.0, 0.0, -1.8], "r²SCAN": [14.3, 14.3, 22.6, 0.0, 0.0, -2.7]}, "relaxation_volume_Å3": {"HSE06": 10.0, "DD-r²SCAN": 9.6, "r²SCAN": 10.4}, "slopes_of_the_formation_energy": {"meV_per_%_of_biaxial_strain": {"(0 0 1)": {"HSE06": -145, "DD-r²SCAN": -158, "r²SCAN": -148}}, "meV_per_%_of_strain_under_uniaxial_stress": {"[1 0 0]": {"HSE06": -40, "DD-r²SCAN": -41, "r²SCAN": -39}}}}, {"charge": -1, "net_spin_μB": 1, "structure_in_HSE06": {"point_group_within_0.04_Å": "mmm", "in_words": "One Cd has 6 O at 2.07 to 2.10 Å, and lies on a site of Ge, which in the perfect crystal has 6 neighbours at a mean 1.88 Å. The largest moments, in μB, are 0.20 on Cd, 0.17 on O, 0.17 on O and 0.17 on O.", "nearest_atoms_Å": ["Cd 0.00 0.00 0.00", "O -0.91 -0.91 -1.62", "O 0.91 0.91 -1.62", "O -0.91 -0.91 1.62", "O 0.91 0.91 1.62", "O -1.49 1.49 0.00", "O 1.49 -1.49 0.00"]}, "Bader_charges_and_volumes_in_HSE06": "Cd +1.53 e and 11.0 Å³", "elastic_dipole_eV": {"HSE06": [20.5, 20.5, 23.1, 0.0, 0.0, -6.4], "DD-r²SCAN": [22.2, 22.2, 24.1, 0.0, 0.0, -6.8], "r²SCAN": [20.2, 20.2, 23.2, 0.0, 0.0, -6.4]}, "relaxation_volume_Å3": {"HSE06": 13.7, "DD-r²SCAN": 13.2, "r²SCAN": 13.8}, "relaxation_volume_with_the_Fermi_level_at_the_conduction_band_Å3": {"HSE06": 5.2, "DD-r²SCAN": 4.8, "r²SCAN": 5.5}, "slopes_of_the_formation_energy": {"meV_per_%_of_biaxial_strain": {"(0 0 1)": {"HSE06": -269, "DD-r²SCAN": -295, "r²SCAN": -263}}, "meV_per_%_of_strain_under_uniaxial_stress": {"[1 0 0]": {"HSE06": -74, "DD-r²SCAN": -77, "r²SCAN": -70}}}}, {"charge": -2, "net_spin_μB": 0, "structure_in_HSE06": {"point_group_within_0.1_Å": "mmm", "in_words": "One Cd has 6 O at 2.11 to 2.13 Å and 2 Ge at 2.89 Å, and lies on a site of Ge, which in the perfect crystal has 6 neighbours at a mean 1.89 Å.", "nearest_atoms_Å": ["Cd 0.00 0.00 0.00", "O -1.49 -1.49 0.00", "O 1.49 1.49 0.00", "O -0.93 0.93 -1.67", "O 0.93 -0.93 -1.67", "O 0.93 -0.93 1.67", "O -0.93 0.93 1.67", "Ge 0.00 0.00 -2.89", "Ge 0.00 0.00 2.89"]}, "Bader_charges_and_volumes_in_HSE06": "Cd +1.39 e and 11.6 Å³", "elastic_dipole_eV": {"HSE06": [23.5, 23.5, 31.2, 0.0, 0.0, 7.0], "DD-r²SCAN": [25.5, 25.5, 32.7, 0.0, 0.0, 7.2], "r²SCAN": [23.2, 23.2, 30.5, 0.0, 0.0, 6.9]}, "relaxation_volume_Å3": {"HSE06": 16.2, "DD-r²SCAN": 15.6, "r²SCAN": 16.2}, "relaxation_volume_with_the_Fermi_level_at_the_conduction_band_Å3": {"HSE06": -0.7, "DD-r²SCAN": -1.1, "r²SCAN": -0.3}, "slopes_of_the_formation_energy": {"meV_per_%_of_biaxial_strain": {"(0 0 1)": {"HSE06": -282, "DD-r²SCAN": -311, "r²SCAN": -278}}, "meV_per_%_of_strain_under_uniaxial_stress": {"[1 0 0]": {"HSE06": -77, "DD-r²SCAN": -81, "r²SCAN": -73}}}}], "levels": [{"transition": "(0/-1)", "above_the_valence_band_eV": {"HSE06": 0.72, "DD-r²SCAN": 1.33, "r²SCAN": 0.17}, "growth_of_its_distance_from_the_valence_band_meV_per_GPa": {"HSE06": 23, "DD-r²SCAN": 22, "r²SCAN": 21}, "growth_of_its_distance_from_the_conduction_band_meV_per_GPa": {"HSE06": 30, "DD-r²SCAN": 30, "r²SCAN": 30}}, {"transition": "(-1/-2)", "above_the_valence_band_eV": {"HSE06": 1.46, "DD-r²SCAN": 2.01, "r²SCAN": 0.92}, "growth_of_its_distance_from_the_valence_band_meV_per_GPa": {"HSE06": 16, "DD-r²SCAN": 15, "r²SCAN": 15}, "growth_of_its_distance_from_the_conduction_band_meV_per_GPa": {"HSE06": 37, "DD-r²SCAN": 37, "r²SCAN": 36}}], "agreement_of_the_methods": "Each of the defect's volumes and slopes has 3 methods. Of the 15 that aren't close to zero, they agree on every sign, and their range is a median 8% of the largest size. They agree on the order of the charges' volumes.", "series_in_HSE06": {"hydrostatic_pressure": {"volume_change_%": [-1.5, 0.0, 1.5], "pressure_GPa": [3.84, 0.0, -3.49], "band_gap_eV": [4.052, 3.854, 3.665], "charge_0": {"change_in_formation_energy_meV": [233, 0, -225], "mean_distance_from_Cd_to_its_6_nearest_O_Å": [2.038, 2.05, 2.061]}, "charge_-1": {"change_in_formation_energy_meV": [320, 0, -308], "mean_distance_from_Cd_to_its_6_nearest_O_Å": [2.068, 2.079, 2.09]}, "charge_-2": {"change_in_formation_energy_meV": [379, 0, -366], "mean_distance_from_Cd_to_its_6_nearest_O_Å": [2.11, 2.121, 2.132]}, "(0/-1)_above_the_valence_band_eV": [0.808, 0.721, 0.639], "(-1/-2)_above_the_valence_band_eV": [1.515, 1.456, 1.398]}, "biaxial_strain_on_(0 0 1)": {"strain_%": [-2.0, -1.0, 0.0, 1.0, 2.0], "stress_GPa": [-8.97, -4.23, 0.0, 3.73, 6.98], "volume_change_per_unit_strain": 1.39, "band_gap_eV": [4.126, 3.977, 3.854, 3.756, 3.685], "rise_of_the_valence_top_beyond_its_mean_slope_meV": [-15, -4, 0, -4, -15], "charge_0": {"change_in_formation_energy_meV": [322, 153, 0, -136, -252], "mean_distance_from_Cd_to_its_6_nearest_O_Å": [2.032, 2.041, 2.05, 2.058, 2.067]}, "charge_-1": {"change_in_formation_energy_meV": [595, 284, 0, -256, -482], "mean_distance_from_Cd_to_its_6_nearest_O_Å": [2.062, 2.07, 2.079, 2.087, 2.095]}, "charge_-2": {"change_in_formation_energy_meV": [636, 302, 0, -269, -504], "mean_distance_from_Cd_to_its_6_nearest_O_Å": [2.104, 2.113, 2.121, 2.129, 2.138]}, "(0/-1)_above_the_valence_band_eV": [0.995, 0.853, 0.721, 0.601, 0.491], "(-1/-2)_above_the_valence_band_eV": [1.497, 1.474, 1.456, 1.442, 1.434]}, "uniaxial_stress_along_[1 0 0]": {"strain_%": [-1.0, 0.0, 1.0], "stress_GPa": [-2.19, 0.0, 2.19], "volume_change_per_unit_strain": 0.38, "band_gap_eV": [3.891, 3.854, 3.829], "rise_of_the_valence_top_beyond_its_mean_slope_meV": [-7, 0, -6], "charge_0": {"change_in_formation_energy_meV": [35, 0, -44], "mean_distance_from_Cd_to_its_6_nearest_O_Å": [2.047, 2.05, 2.052]}, "charge_-1": {"change_in_formation_energy_meV": [77, 0, -72], "mean_distance_from_Cd_to_its_6_nearest_O_Å": [2.077, 2.079, 2.081]}, "charge_-2": {"change_in_formation_energy_meV": [88, 0, -70], "mean_distance_from_Cd_to_its_6_nearest_O_Å": [2.119, 2.121, 2.124]}, "(0/-1)_above_the_valence_band_eV": [0.763, 0.721, 0.693], "(-1/-2)_above_the_valence_band_eV": [1.467, 1.456, 1.458]}}, "run_times": ["HSE06 relaxation and search for lower states of the perfect supercell, in the DFT code (144 atoms): 21 s on one H200.", "HSE06 relaxation and search for lower states, in the DFT code, 3 runs (144 atoms): 25 to 41 s each on one H100.", "HSE06 relaxations and searches for lower states under strain of the perfect supercell, in the DFT code, 2 runs (144 atoms): 35 to 42 s each on one H200.", "HSE06 relaxations and searches for lower states under strain of the perfect supercell, in the DFT code (144 atoms): 75 s on one H100.", "HSE06 relaxations and searches for lower states under strain, in the DFT code, 3 runs (144 atoms): 140 to 147 s each on one H100.", "DD-r²SCAN relaxation and search for lower states of the perfect supercell, in the DFT code (144 atoms): 28 s on one H200.", "DD-r²SCAN relaxation and search for lower states, in the DFT code, 3 runs (144 atoms): 34 to 53 s each on one H100.", "r²SCAN relaxation and search for lower states of the perfect supercell, in the DFT code (144 atoms): 155 s on 8 vCPUs (Intel Xeon).", "r²SCAN relaxation and search for lower states, in the DFT code, 3 runs (144 atoms): 399 to 1,329 s each on 8 vCPUs (AMD EPYC, Intel Xeon)."]}